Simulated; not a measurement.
{"series": "Local modes of C_O–Sc_Hf in monoclinic HfO₂, by charge", "what_changes": "the charge", "about": "These values are gathered from the members' own records, and the series may have further members that aren't given here. A pair of members is compared in the methods that have both. The methods disagree on it if two put it in opposite orders, each by more than any stated margin, and it's otherwise too close to tell if one is within that margin. Signs are counted likewise. A percentage is null where the mean size is within the margin. Agreement between methods doesn't show that they're right.", "quantities": [{"quantity": "the harmonic wavenumber of the highest local vibrational mode of the defect's light atoms and their neighbours, in cm⁻¹", "methods_and_checks": ["Plane-wave PAW DFT in VASP, by finite displacements, in cells of 64 to 224 sites. Each method relaxes the defect itself, on one fixed lattice. A mode counts as local only outside the host's phonon bands, so a defect with none may still vibrate faster than one whose mode lies in a gap between them. Another method's value is for the mode that is highest in r²SCAN, though it may not be that method's own highest. It's r²SCAN's value times their ratio, which may be from a smaller cell or fewer k-points. A small v is a vacancy. For modes of heavier atoms, r²SCAN passed a check against 45 measured lines in semiconductors, with none in an oxide. It found no mode for one. Its harmonic values of the rest were 2.0% off on average and 9% at worst, and its changes between defects in one host were 8% off, with the right sign in 269 of the 270 that were over 3%. HSE06 was about 2% off, and PBEsol and RPBE 3 to 4% too low."], "members": [{"member": "0", "note": "In r²SCAN it lies 25% above the host's phonon bands. The light atom with the largest share is C (67%), which is nearest to O at 1.40 Å and Hf at 2.26 Å.", "r²SCAN": 1029.0, "HSE06": 1092.0, "PBEsol": 1088.0, "RPBE": 1044.0}, {"member": "+1", "note": "In r²SCAN it lies 52% above the host's phonon bands. The light atom with the largest share is C (61%), which is nearest to O at 1.32 Å and Sc at 2.31 Å. Its spin is undecided.", "r²SCAN": 1244.0, "HSE06": 1319.0, "PBEsol": 1288.0, "RPBE": 1257.0}, {"member": "+2", "note": "In r²SCAN it lies 32% above the host's phonon bands. The light atom with the largest share is C (62%), which is nearest to O at 1.37 Å and O at 1.44 Å.", "r²SCAN": 1082.0, "HSE06": 1130.0, "PBEsol": 1080.0, "RPBE": 1063.0}, {"member": "+3", "note": "In r²SCAN it lies 53% above the host's phonon bands. The light atom with the largest share is C (63%), which is nearest to O at 1.32 Å and O at 1.35 Å.", "r²SCAN": 1251.0, "HSE06": 1315.0, "PBEsol": 1215.0, "RPBE": 1225.0}], "agreement": {"margin": 10.0, "all methods": {"on_each_member's_sign": {"agree": 4, "disagree": 0}, "on_each_pair's_order": {"agree": 4, "disagree": 0, "too_close_to_tell": 2}}, "HSE06 against r²SCAN": {"on_each_member's_sign": {"agree": 4, "disagree": 0}, "on_each_pair's_order": {"agree": 5, "disagree": 0, "too_close_to_tell": 1}, "mean_difference": 62.5, "mean_absolute_difference_as_percent_of_the_mean_size": 5.4, "mean_absolute_difference_in_changes_between_members_as_percent_of_their_mean_size": 9.9}, "PBEsol against r²SCAN": {"on_each_member's_sign": {"agree": 4, "disagree": 0}, "on_each_pair's_order": {"agree": 4, "disagree": 0, "too_close_to_tell": 2}, "mean_difference": 16.2, "mean_absolute_difference_as_percent_of_the_mean_size": 3.1, "mean_absolute_difference_in_changes_between_members_as_percent_of_their_mean_size": 40.0}, "RPBE against r²SCAN": {"on_each_member's_sign": {"agree": 4, "disagree": 0}, "on_each_pair's_order": {"agree": 5, "disagree": 0, "too_close_to_tell": 1}, "mean_difference": -4.25, "mean_absolute_difference_as_percent_of_the_mean_size": 1.6, "mean_absolute_difference_in_changes_between_members_as_percent_of_their_mean_size": 18.7}}}]}